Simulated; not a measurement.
{"property": "nucleation of a metal on a surface: a small cluster", "metal": "Ti", "atoms": 3, "substrate": "TiN(111), with a full layer of F in the places of the next N", "series": ["Ti clusters on TiN(111), with a full layer of F in the places of the next N, by the number of atoms", "Clusters of 3 atoms on TiN(111), with a full layer of F in the places of the next N, by the metal", "Clusters of 3 Ti atoms, by the substrate"], "slab": "The slab was cut from the bulk crystal, with 7 atomic layers, of which 4 are Ti. The lowest 3 are held at the bulk's places. A held layer of O covers its back. Its cell has 108 atoms. The full, ordered layer is an idealised ending.", "method": "Plane-wave PAW DFT, with a dipole correction, a 3×3 k-mesh and 0.15 eV of Gaussian smearing, from which the energies are extrapolated to none. r²SCAN+rVV10 (cutoff 570 eV) chose the structures. RPBE (510 eV) and PBEsol (510 eV) relaxed those again wherever they give a value, with no wider search. All are on r²SCAN+rVV10's lattice. In the DFT code each final energy had a search for lower electronic states with collinear spins, which doesn't try every magnetic order. There is no spin–orbit, zero-point or thermal term, and no vibrations were calculated. The free atom is in each method's lowest state, which needn't be the real atom's.", "search": "The learned potentials PET-MAD-S v1.6.0 and PET-OMat-S v1.0.0 (with D3) and a third one relaxed 530 random, grown and altered starts, and any that split or came within 4.3 Å of its periodic image was dropped. r²SCAN+rVV10 at 450 eV on a 2×2 k-mesh shifted off Γ began to relax 9 of their low structures, and went on with 3, of which 2 had the full settings. A potential also chose some of the relaxations' steps, but every structure here ends on DFT's own forces (at most 0.06 eV/Å, or 0.08 in the other relaxed methods).", "definitions": "On the learned potentials most of this metal's clusters break bonds of this surface, so flat and heaped ones aren't compared. The energies are of the lowest structure that was met by relaxing clusters onto the surface, and include any reaction, so the binding against free atoms is only a lower bound. A positive binding is a gain.", "known_errors": "This method missed our own marks against measurements. In r²SCAN+rVV10, dimers' binding on metals had a median error of 47% (0.09 eV; always guessing the measured median gives 34%), too strong in 6 of 14, with the right sign in 10 of 11 changes over 0.1 eV. Lone atoms' binding, nearly all on metals, had a median error of 26% (0.53 eV; always guessing the measured median gives 15%), too strong in 21 of 26, with the right sign in 48 of 62 changes over 0.1 eV. Whether the flat cluster of six is the lower gave the observed wetting in 50 of 59 pairs, and wrongly said 'wets' in 9 and 'does not wet' in 0, while guessing that metals alone are wetted gets 50. No nitride, silica or passivated face was among these. A search of twice the effort from another seed, on 5 random pairs of this sort, ended over 0.1 eV lower for 3 of 10 structures and as much higher for 1 (by at most 0.6 eV, or 4% of that one's binding against free atoms).", "doubts": ["Some of these results are doubtful; see the notes after them."], "energies_eV": {"binding per atom, against lone adatoms": {"r²SCAN+rVV10": 1.28, "RPBE": 0.91, "PBEsol": 1.37}, "energy per atom over the bulk metal": {"r²SCAN+rVV10": 1.07, "RPBE": 0.82, "PBEsol": 1.07}, "binding per atom, against free atoms": {"r²SCAN+rVV10": 3.8, "RPBE": 3.99, "PBEsol": 4.75}}, "agreement_on_the_sign": {"binding per atom, against lone adatoms": "all 3 methods agree"}, "structures_in_r²SCAN+rVV10": {"surface_cell_ang": [[10.35, 0.0], [-5.17, 8.96]], "lowest": {"shape": "planar", "distances_between_neighbours_ang": [2.63, 2.67, 2.7], "each_atom's_nearest_in_the_slab_ang": ["F 1.95, F 2.03", "F 1.96, F 2.05, F 2.24", "F 1.95, F 2.03"], "heights_over_the_clean_slab's_highest_atom_but_H_ang": [1.07, 1.06, 1.09], "slab_bonds_parted": {"F–Ti": 9}, "largest_move_of_a_slab_atom_but_H_ang": 2.27, "bader_charge_e": 2.7, "atoms'_Hirshfeld_moments_muB": [-0.7, 0.7, 0.8], "moment_of_the_cell_muB": 0.8, "work_function_eV": 3.41, "binding_within_the_cluster_lifted_off_and_frozen_eV": 3.31, "binding_of_that_frozen_cluster_to_the_slab_eV": 8.09, "distance_to_its_periodic_image_ang": 7.7, "atoms_from_its_middle_ang": ["Ti 0.08 1.56 -0.01", "Ti 1.27 -0.86 -0.01", "Ti -1.35 -0.70 0.02"], "nearest_slab_atoms_ang": ["F -1.53 1.08 0.99", "F -0.17 -1.85 1.06", "F 1.67 0.77 0.99", "F 1.77 -2.86 -0.88", "F 1.65 2.97 -0.89", "F -3.35 -0.04 -0.90", "Ti 0.03 0.03 -2.25", "Ti 2.57 -1.43 -2.34", "Ti 0.01 2.98 -2.34", "Ti -2.52 -1.46 -2.34", "Ti 0.01 -2.84 -2.24", "F -3.47 -2.97 -1.06", "F -0.82 4.56 -1.06", "Ti 2.52 1.46 -2.24", "Ti -2.46 1.48 -2.24", "F 4.37 -1.50 -1.06"]}}, "lone_adatom": {"binding_against_the_free_atom_eV": {"r²SCAN+rVV10": 2.52, "RPBE": 3.08, "PBEsol": 3.38}, "in_r²SCAN+rVV10": {"each_atom's_nearest_in_the_slab_ang": ["F 1.78, F 1.88, F 1.88"], "heights_over_the_clean_slab's_highest_atom_but_H_ang": [1.05], "slab_bonds_parted": {"F–Ti": 7}, "largest_move_of_a_slab_atom_but_H_ang": 2.38, "bader_charge_e": 1.55, "atoms'_Hirshfeld_moments_muB": [0.0], "moment_of_the_cell_muB": 0.0, "work_function_eV": 4.6}}, "free_atom's_unpaired_electrons": {"r²SCAN+rVV10": 4.0, "RPBE": 3.7, "PBEsol": 4.0}, "bulk_metal_cohesive_energy_eV": {"r²SCAN+rVV10": 4.88, "RPBE": 4.81, "PBEsol": 5.82}, "clean_slab_in_r²SCAN+rVV10": {"work_function_eV": 4.28}, "other_runs": "Those of the lone adatom, the clean slab and the other references are in this pair's record of two atoms, and each smaller cluster's in its own.", "notes_on_the_results": {"doubts": ["On the learned potentials, bonds of the slab parted under 84% of the clusters of four that were let down on it. Such structures are many, so a lower one may well have been missed, for the lone adatom too."]}, "run_times": ["relaxations with a learned potential, and not DFT, 2 runs (111 atoms): 14 to 19 s each on one shared H100.", "search for a cluster's structures on the learned potential PET-MAD-S v1.6.0 (111 atoms): 1,217 s on 8 vCPUs (AMD EPYC).", "search for a cluster's structures on the learned potential PET-OMat-S v1.0.0 (111 atoms): 859 s on 8 vCPUs (Intel Xeon).", "r²SCAN+rVV10 points of a first look at a cluster, in the DFT code, 4 runs (111 atoms): 207 to 682 s each on 16 vCPUs (AMD EPYC, AMD EPYC 9755, Intel Xeon, Intel Xeon 6975P-C).", "r²SCAN+rVV10 points of a first look at a cluster (first steps chosen on PET-MAD-S v1.6.0, corrected to them), in the DFT code, 3 runs (111 atoms): 185 to 1,297 s each on 16 vCPUs (AMD EPYC, Intel Xeon).", "r²SCAN+rVV10 points of a first look at a cluster (first steps chosen on PET-OMat-S v1.0.0, corrected to them), in the DFT code, 2 runs (111 atoms): 240 to 320 s each on 16 vCPUs (AMD EPYC, Intel Xeon).", "r²SCAN+rVV10 points that relax a cluster (first steps chosen on PET-MAD-S v1.6.0, corrected to them), in the DFT code (111 atoms): 370 s on 16 vCPUs (AMD EPYC).", "r²SCAN+rVV10 points that relax a cluster, with the search for lower states (first steps chosen on PET-MAD-S v1.6.0, corrected to them), in the DFT code (111 atoms): 1,171 s on 32 vCPUs (Intel Xeon).", "r²SCAN+rVV10 points that relax a cluster, with the search for lower states (first steps chosen on PET-OMat-S v1.0.0, corrected to them), in the DFT code (111 atoms): 6,714 s on 32 vCPUs (Intel Xeon).", "RPBE points that relax a cluster, with the search for lower states (first steps chosen on PET-MAD-S v1.6.0, corrected to them), in the DFT code (111 atoms): 1,155 s on 32 vCPUs (AMD EPYC 9755).", "PBEsol points that relax a cluster, with the search for lower states (first steps chosen on PET-MAD-S v1.6.0, corrected to them), in the DFT code (111 atoms): 481 s on 32 vCPUs (AMD EPYC 9755).", "r²SCAN+rVV10 single points of a cluster lifted off its slab, with the search for lower states, in the DFT code (3 atoms): 411 s on 8 vCPUs (AMD EPYC)."]}